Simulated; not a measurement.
{"formula": "CdPa2O6", "space_group": "Immm", "property": "effective masses", "method": {"name": "r²SCAN without spin–orbit coupling or phonons, as the bare bands' conductivity masses, averaged over each edge's carriers at 300 K", "program": "The DFT code and BoltzTraP2 26.3.1", "known_error": "We have no test on f bands, whose masses depend strongly on the functional."}, "notes": ["A carrier's mass is the harmonic mean over directions.", "The distance to the next band is the least at one k-point, among the states within 0.1 eV of the edge.", "In reality an actinide's 5f bands are much changed by spin–orbit coupling and by correlation, which are left out, so the figures for any edge that is made of them are only a rough guide.", "The remaining notes are on the crystal's structure and ground state.", "Few compounds of Pa have been made, so a missing competing phase is likelier than usual.", "Where empty 5f levels set the gap, that in r²SCAN can be far narrower than a hybrid functional's, and we haven't tested it against measurement."], "structure": {"cell": {"a": 3.841, "b": 5.385, "c": 11.281}, "sites": [["Cd", "2a", 0, 0, 0], ["Pa", "4i", 0, 0, 0.3365], ["O", "4h", 0, 0.233, 0.5], ["O", "8l", 0, 0.2604, 0.1745]], "relaxed_in": "r²SCAN", "starting_structure": "a guess, made by putting other elements into another crystal's structure, and relaxing or resizing it with learned potentials"}, "values": {"electron_mass_mₑ": 2.9, "electron_masses_by_direction_mₑ": {"along c": 1.9, "along b": 3.1, "along a": 5.1}, "electron_density_of_states_mass_mₑ": 3.8, "effective_density_of_conduction_states_at_300_K_per_cm3": 1.9e+20, "conduction_bottom_at": "Γ", "distance_to_the_next_conduction_band_eV": 0.1, "hole_mass_mₑ": 1.2, "hole_masses_by_direction_mₑ": {"along b": 0.74, "along c": 1.4, "along a": 2.4}, "hole_density_of_states_mass_mₑ": 1.4, "effective_density_of_valence_states_at_300_K_per_cm3": 4.1e+19, "valence_top_at": "Γ", "distance_to_the_next_valence_band_eV": 0.28}, "ground_state": {"method": "r²SCAN", "program": "dft", "energy_above_hull_meV_per_atom": 0, "magnetic_order": "none"}, "run_times": {"this_property": ["r²SCAN single point with band energies (9 atoms, 72 k-points, bands at 93 k-points): 13 s on 4 vCPUs (AMD EPYC).", "r²SCAN single point with band energies, 4 runs (9 atoms, 72 k-points): from 6 s (bands at 257 k-points) to 10 s (bands at 320 k-points) on 16 vCPUs (AMD EPYC), summing to 30 s.", "BoltzTraP2, band interpolation and Boltzmann transport (9 atoms, 9 bands, 600 irreducible k-points): 9 s on 4 vCPUs (Intel Xeon).", "Together these used 9.5 vCPU-minutes."]}}